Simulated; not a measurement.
{"series": "Pairs of a vacancy of Si with a defect on a site of O in orthorhombic Si2N2O, at the charge -1", "what_changes": "the partner", "about": "These values are gathered from the members' own records, and the series may have further members that aren't given here. A pair of members is compared in the methods that have both. The methods disagree on it if two put it in opposite orders, each by more than any stated margin, and it's otherwise too close to tell if one is within that margin. Signs are counted likewise. A percentage is null where the mean size is within the margin. Agreement between methods doesn't show that they're right.", "quantities": [{"quantity": "the relaxation volume with the Fermi level tied to the valence band's edge, in Å³", "methods_and_checks": ["Plane-wave PAW DFT, from supercells' stresses, with each method on its own lattice. Against measurements, and as a share of their mean size, HSE06 missed the volumes of 12 dopants in Si, Ge, GaAs and diamond by 20% on average, the pressure shifts of 16 levels in Si, Ge, GaAs and InP by 19%, and the traceless dipoles of 6 defects in Si and diamond by 26%, with every clear sign right. Most of those levels' shifts are largely the band's own. No other host was checked, and so no oxide or nitride."], "members": [{"member": "F on a site of O", "HSE06": 4.9, "DD-r²SCAN": 4.8, "r²SCAN": 4.3}, {"member": "a vacancy of O", "HSE06": 6.6, "DD-r²SCAN": 6.5, "r²SCAN": 6.7}], "agreement": {"margin": 0.7, "all methods": {"on_each_member's_sign": {"agree": 2, "disagree": 0}, "on_each_pair's_order": {"agree": 1, "disagree": 0}}, "DD-r²SCAN against HSE06": {"on_each_member's_sign": {"agree": 2, "disagree": 0}, "on_each_pair's_order": {"agree": 1, "disagree": 0}, "mean_difference": -0.1, "mean_absolute_difference_as_percent_of_the_mean_size": 1.7, "mean_absolute_difference_in_changes_between_members_as_percent_of_their_mean_size": 0.0}, "r²SCAN against HSE06": {"on_each_member's_sign": {"agree": 2, "disagree": 0}, "on_each_pair's_order": {"agree": 1, "disagree": 0}, "mean_difference": -0.25, "mean_absolute_difference_as_percent_of_the_mean_size": 6.1, "mean_absolute_difference_in_changes_between_members_as_percent_of_their_mean_size": 41.2}}}]}